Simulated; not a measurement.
{"material": "Fddd RuAl₂(111) on P-62m CaP(10-10)", "family": "junctions of semiconductors and insulators", "design": {"substrate": "CaP", "film": "RuAl2", "fit": 1}, "method": "One abrupt interface between two stoichiometric slabs in vacuum, at 0 K, with the film strained to the substrate. Indices are on the axes of each space group's standard setting. Each crystal was relaxed beforehand in r²SCAN+rVV10 in VASP. The learned potential PET-MAD ranked its faces and endings, and with D3 chose the arrangement, and but for magnetic metals and some other magnets set the film's thinning and inner displacements and each slab's far face, which DFT holds as they are. r²SCAN+rVV10 in our DFT code (PAW, 480 eV, dipole correction) relaxed up to 6 Å on each side of the interface, and the same atoms of each slab alone, for up to three pairs of endings. The values are those of the pair with the highest work of separation less the cost of its two cuts, which is the potential's less what the bare slabs gain in DFT. Band edges are those of the unstrained bulk crystals in HSE06, plus any spin–orbit shift from r²SCAN in VASP, lined up by the atoms' potentials in each slab's middle, and followed to the interface along any field there.", "check_against_measurements": {"summary": "The valence offsets were compared with published measurements on 103 pairs, whatever face was measured, and the conduction offsets on 40, many of them derived from measured gaps. They were 0.91 and 0.93 eV off (root mean square). Half of the valence offsets were within 0.38 eV, but 19 missed by over 1 eV, and the worst by 3.9 eV. Sorted afterwards, those with a face that is said to be made neutral by a partly filled plane, or with a warning of a field, did no better than predicting no change, and those with a gap of over 6 eV were about 1.2 eV off. The work and the dipole are unchecked. About a fifth of the library was added after this comparison: most of its magnets, ordered alloys and semimetals, every crystal of over 24 atoms, and those with Pr, Nd or a noble gas.", "properties": {"valence offset": {"bar": "missed, with a mean error in a change of 0.92 eV, against a bar of 0.35 and 1.76 for predicting no change", "least_change_taken_as_resolved": "0.95 eV"}, "conduction offset": {"bar": "missed, with a mean error in a change of 0.70 eV, against a bar of 0.35 and 1.42 for predicting no change", "least_change_taken_as_resolved": "0.95 eV"}}}, "warnings": ["Nothing tests how far the two crystals would react in time, or whether this interface could be grown. Other faces, endings or oxygen contents can give very different values."], "caution": "Some of these results are doubtful; see the notes after them.", "substrate": {"formula": "CaP", "space_group": "P-62m", "lattice_lengths_A": [7.626, 7.626, 5.704], "face": "(10-10)", "cells_in_the_ending": 1, "outer_planes_before_relaxing": "CaP₂, Ca at 0.3 Å, Ca₂P₂ at 2.4 Å", "on_the_relaxed_bare_face": "each element's outermost atom lies at a depth of 0.0 Å for Ca and 0.0 Å for P", "hse06_gap_eV": 1.03, "r2scan_rvv10_gap_without_spin_orbit_coupling_eV": 0.59, "spin_orbit_coupling_included": false, "bare_ionisation_energy_eV": 3.33, "bare_electron_affinity_eV": 2.3}, "film": {"formula": "RuAl2", "space_group": "Fddd", "lattice_lengths_A": [4.699, 7.963, 8.772], "face": "(111)", "cells_in_the_ending": 1, "outer_planes_before_relaxing": "Al, RuAl at 1.1 Å, RuAl at 2.3 Å", "on_the_relaxed_bare_face": "each element's outermost atom lies at a depth of 0.0 Å for Al and 1.0 Å for Ru", "note": "The lattice lengths are the unstrained crystal's, and the bare levels the strained film's.", "hse06_gap_eV": 0.59, "r2scan_rvv10_gap_without_spin_orbit_coupling_eV": 0.18, "spin_orbit_coupling_included": true, "bare_ionisation_energy_eV": 3.92, "bare_electron_affinity_eV": 3.33}, "fit": "4 cells of RuAl₂(111) on 2 of CaP(10-10), with [1-21] along [1-213], in 87.0 Å² and 240 atoms; the film is strained by +1.8% and −4.3% in the plane and +0.9% along its normal", "values": {"valence_offset_eV": 0.82, "conduction_offset_eV": 0.39, "work_of_separation_J_per_m2": 1.79, "shortest_distance_across_A": 2.34, "interface_dipole_eV": 1.42, "alignment": "staggered (type II), with the lower conduction edge in CaP and the higher valence edge in RuAl₂"}, "standard_errors": {"valence_offset_eV": 0.2, "conduction_offset_eV": 0.2, "interface_dipole_eV": 0.2}, "definitions": {"valence_offset_eV": "The film's valence edge less the substrate's.", "conduction_offset_eV": "The film's conduction edge less the substrate's.", "work_of_separation_J_per_m2": "The energy to part the interface into two relaxed slabs, with the film still strained.", "shortest_distance_across_A": "The shortest distance between an atom of the substrate and one of the film.", "interface_dipole_eV": "How far joining raises the film's levels against the substrate's, from where a common vacuum level puts them.", "standard_errors": "Rough allowances for tied endings, a field in a slab, charge in r²SCAN's bands or a semimetal's gap on the k-mesh. They aren't statistical, and leave out the method's own error."}, "search": ["the learned potential PET-MAD, with D3's dispersion, relaxed 32 placings, and has a work of separation of 1.86 J/m² for this one", "CaP ends, before relaxing and in one cell of its face, in CaP₂, Ca at 0.3 Å, Ca₂P₂ at 2.4 Å", "RuAl₂ ends, before relaxing and in one cell of its face, in Al, RuAl at 1.1 Å, RuAl at 2.3 Å"], "other_endings": [], "bonding": "shortest distance across 2.34 Å (Al–P, the film's atom first); contacts within 1.17 times their covalent radii and 0.7 Å of both atoms' shortest: Al–P 5.7 per nm² at 2.34–2.51 Å, Ru–P 1.1 per nm² at 2.50 Å, Al–Ca 8.0 per nm² at 2.96–3.34 Å, Ru–Ca 4.6 per nm² at 3.16–3.39 Å", "structure": {"cell_A": [[5.704, 7.626, 0.0], [-5.704, 7.626, 0.0], [0.0, 0.0, 61.44]], "symbols": "Ca P P Ca Ca Ca P P Ca P P Ca Ca P P Ca Ca Ca P P Ca P P Ca Ca P P Ca Ca Ca P P Ca P P Ca Ca P P Ca Ca Ca P P Ca P P Ca Ca P P Ca Ca Ca P P Ca P P Ca Ca P P Ca Ca Ca P P Ca P P Ca Ca P P Ca Ca Ca P P Ca P P Ca Ca P P Ca Ca Ca P P Ca P P Ca Al Al Ru Ru Al Al Al Al Ru Ru Al Al Al Al Ru Ru Al Al Al Al Ru Ru Al Al Al Al Ru Ru Al Al Al Al Ru Ru Al Al Al Al Ru Ru Al Al Al Al Ru Ru Al Al Al Al Ru Ru Al Al Al Al Ru Ru Al Al Al Al Ru Ru Al Al Al Al Ru Ru Al Al Al Al Ru Ru Al Al Al Al Ru Ru Al Al Al Al Ru Ru Al Al Al Al Ru Ru Al Al Al Al Ru Ru Al Al Al Al Ru Ru Al Al Al Al Ru Ru Al Al Al Al Ru Ru Al Al Al Al Ru Ru Al Al Al Al Ru Ru Al Al Al Al Ru Ru Al Al Al Al Ru Ru Al Al", "substrate_atoms": 96, "positions_from_the_learned_potential_A": [[2.85, 5.47, 6.91], [4.59, 7.57, 6.94], [1.1, 7.57, 6.95], [0.0, 2.43, 7.19], [-0.0, 6.14, 9.15], [-2.85, 8.67, 9.08], [-1.73, 11.41, 9.03], [1.73, 3.79, 9.03], [0.0, 2.62, 11.14], [-1.15, 7.63, 11.29], [-4.56, 7.63, 11.29], [2.85, 5.18, 11.45], [-2.85, 8.99, 13.33], [-1.15, 11.44, 13.49], [1.15, 3.81, 13.49], [-0.0, 6.45, 13.66], [-0.0, 2.35, 15.69], [2.85, 4.9, 15.69], [3.97, 7.63, 15.69], [1.73, 7.63, 15.69], [-0.0, 6.45, 17.73], [-1.15, 11.44, 17.9], [1.15, 3.81, 17.9], [-2.85, 8.99, 18.06], [2.85, 5.18, 19.94], [4.56, 7.63, 20.1], [1.15, 7.63, 20.1], [-0.0, 2.64, 20.26], [-0.0, 6.16, 22.3], [-2.85, 8.71, 22.3], [-1.73, 11.44, 22.3], [1.73, 3.81, 22.3], [-0.0, 2.64, 24.33], [-1.15, 7.63, 24.5], [-4.56, 7.63, 24.5], [2.85, 5.18, 24.66], [-2.82, 8.98, 26.49], [-1.17, 11.43, 26.71], [1.17, 3.83, 26.68], [0.02, 6.45, 26.86], [-0.03, 2.08, 28.45], [2.77, 4.92, 29.01], [-1.77, 7.63, 28.81], [-3.99, 7.58, 28.91], [-0.3, 6.8, 31.04], [-1.1, 11.3, 31.1], [1.59, 4.7, 31.76], [-3.43, 9.48, 31.19], [-2.85, 5.47, 6.91], [-1.11, 7.57, 6.94], [-4.6, 7.57, 6.95], [0.0, 10.06, 7.19], [-0.0, 13.77, 9.15], [2.85, 8.67, 9.08], [-1.73, 3.79, 9.03], [1.73, 11.42, 9.03], [0.0, 10.25, 11.14], [4.56, 7.63, 11.29], [1.15, 7.63, 11.29], [-2.85, 5.18, 11.45], [2.85, 8.99, 13.33], [-1.15, 3.81, 13.49], [1.15, 11.44, 13.49], [0.0, 14.08, 13.66], [0.0, 9.98, 15.69], [-2.85, 4.9, 15.69], [-1.73, 7.63, 15.69], [-3.97, 7.63, 15.69], [0.0, 14.08, 17.73], [-1.15, 3.81, 17.9], [1.15, 11.44, 17.9], [2.85, 8.99, 18.06], [-2.85, 5.18, 19.94], [-1.15, 7.63, 20.1], [-4.56, 7.63, 20.1], [0.0, 10.26, 20.26], [0.0, 13.79, 22.3], [2.85, 8.71, 22.3], [-1.73, 3.81, 22.3], [1.73, 11.44, 22.3], [-0.0, 10.26, 24.33], [4.56, 7.63, 24.5], [1.15, 7.63, 24.5], [-2.85, 5.18, 24.66], [2.8, 8.94, 26.53], [-1.16, 3.83, 26.64], [1.17, 11.42, 26.72], [-0.01, 14.01, 26.83], [-0.02, 9.88, 28.79], [-2.73, 4.87, 28.88], [4.0, 7.49, 28.93], [1.74, 7.6, 28.94], [0.27, 13.82, 30.94], [-0.27, 3.8, 30.62], [1.16, 11.05, 31.07], [3.29, 9.1, 31.15], [-0.22, 0.84, 54.53], [0.04, 3.8, 53.99], [-3.94, 9.73, 53.49], [0.34, 14.69, 52.5], [-0.54, 1.8, 52.23], [-3.46, 8.42, 51.42], [2.87, 8.89, 51.0], [-0.09, 0.4, 50.13], [-1.01, 2.68, 49.77], [-3.88, 9.47, 48.88], [2.32, 9.84, 48.56], [-0.6, 1.34, 47.67], [-4.27, 7.51, 47.3], [1.37, 2.83, 46.41], [4.72, 7.01, 46.09], [-1.0, 2.37, 45.17], [-4.78, 8.46, 44.86], [2.28, 9.49, 43.96], [4.32, 8.04, 43.59], [-4.31, 7.17, 42.7], [0.47, 1.82, 42.38], [4.73, 6.71, 41.46], [3.8, 8.99, 41.15], [-4.82, 8.11, 40.26], [0.07, 2.85, 39.88], [4.27, 7.69, 38.99], [3.35, 9.97, 38.68], [0.48, 1.51, 37.79], [-3.29, 7.61, 37.41], [3.72, 8.65, 36.54], [0.08, 14.85, 36.17], [0.02, 2.42, 35.25], [-3.71, 8.55, 35.01], [3.36, 9.71, 34.1], [5.15, 8.04, 33.66], [-0.57, 3.48, 32.95], [-3.07, 4.66, 54.53], [-2.81, 7.61, 53.99], [-1.08, 5.91, 53.49], [3.19, 10.88, 52.5], [-3.39, 5.61, 52.23], [-0.61, 4.61, 51.42], [0.02, 12.7, 51.0], [-2.94, 4.21, 50.13], [-3.86, 6.5, 49.77], [-1.03, 5.66, 48.88], [-0.53, 13.65, 48.56], [-3.45, 5.15, 47.67], [-1.42, 3.7, 47.3], [-1.49, 6.64, 46.41], [1.86, 10.83, 46.09], [-3.85, 6.18, 45.17], [-1.93, 4.65, 44.86], [-0.57, 13.31, 43.96], [1.46, 11.85, 43.59], [-1.46, 3.35, 42.7], [-2.39, 5.63, 42.38], [1.88, 10.52, 41.46], [0.95, 12.8, 41.15], [-1.97, 4.3, 40.26], [-2.79, 6.66, 39.88], [1.42, 11.5, 38.99], [0.5, 13.79, 38.68], [-2.37, 5.32, 37.79], [-0.45, 3.78, 37.41], [0.87, 12.47, 36.58], [2.91, 11.04, 36.12], [-2.87, 6.17, 35.33], [-0.87, 4.77, 35.05], [0.54, 13.54, 34.15], [2.09, 11.76, 33.4], [-3.09, 7.02, 33.02], [1.21, 6.56, 54.53], [1.47, 9.52, 53.99], [3.19, 7.82, 53.49], [1.77, 5.16, 52.5], [0.89, 7.52, 52.23], [3.67, 6.52, 51.42], [-1.41, 6.98, 51.0], [1.34, 6.12, 50.13], [0.42, 8.4, 49.77], [3.25, 7.56, 48.88], [-1.96, 7.94, 48.56], [0.83, 7.06, 47.67], [2.86, 5.61, 47.3], [2.79, 8.55, 46.41], [0.44, 5.11, 46.09], [0.43, 8.09, 45.17], [2.35, 6.55, 44.86], [-2.0, 7.59, 43.96], [0.04, 6.13, 43.59], [2.82, 5.26, 42.7], [1.89, 7.54, 42.38], [0.46, 4.8, 41.46], [-0.47, 7.08, 41.15], [2.31, 6.21, 40.26], [1.49, 8.57, 39.88], [-0.0, 5.79, 38.99], [-0.93, 8.07, 38.68], [1.91, 7.23, 37.78], [3.83, 5.71, 37.43], [-0.51, 6.75, 36.54], [1.52, 5.27, 36.16], [1.46, 8.16, 35.2], [3.39, 6.63, 35.02], [-0.85, 7.81, 34.04], [0.92, 6.11, 33.7], [0.85, 9.36, 32.94], [-1.64, 10.38, 54.53], [-1.38, 13.33, 53.99], [0.34, 11.63, 53.49], [-1.08, 8.97, 52.5], [-1.97, 11.33, 52.23], [0.82, 10.33, 51.42], [1.44, 3.17, 51.0], [-1.51, 9.93, 50.13], [3.27, 4.59, 49.77], [0.4, 11.38, 48.88], [0.9, 4.12, 48.56], [-2.02, 10.87, 47.67], [0.01, 9.42, 47.3], [-0.06, 12.36, 46.41], [-2.41, 8.92, 46.09], [-2.43, 11.9, 45.17], [-0.5, 10.37, 44.86], [0.86, 3.77, 43.96], [-2.81, 9.95, 43.59], [-0.03, 9.07, 42.7], [-0.96, 11.35, 42.38], [-2.4, 8.62, 41.46], [2.38, 3.27, 41.15], [-0.54, 10.02, 40.26], [-1.36, 12.38, 39.88], [-2.86, 9.6, 38.99], [1.92, 4.25, 38.68], [-0.95, 11.04, 37.8], [0.99, 9.5, 37.41], [-3.41, 10.52, 36.57], [-1.35, 9.1, 36.16], [-1.44, 11.95, 35.37], [0.52, 10.49, 35.09], [1.97, 3.92, 34.07], [-1.83, 10.01, 33.67], [-1.67, 12.74, 33.0]], "relaxed_positions_A": [[2.85, 5.47, 6.91], [4.59, 7.57, 6.94], [1.1, 7.57, 6.95], [0.0, 2.43, 7.19], [-0.0, 6.14, 9.15], [-2.85, 8.67, 9.08], [-1.73, 11.41, 9.03], [1.73, 3.79, 9.03], [0.0, 2.62, 11.14], [-1.15, 7.63, 11.29], [-4.56, 7.63, 11.29], [2.85, 5.18, 11.45], [-2.85, 8.99, 13.33], [-1.15, 11.44, 13.49], [1.15, 3.81, 13.49], [0.0, 6.45, 13.66], [0.0, 2.35, 15.69], [2.85, 4.9, 15.69], [3.97, 7.63, 15.69], [1.73, 7.63, 15.69], [0.0, 6.45, 17.73], [-1.15, 11.44, 17.9], [1.15, 3.81, 17.9], [-2.85, 8.99, 18.06], [2.85, 5.18, 19.94], [4.56, 7.63, 20.1], [1.15, 7.63, 20.1], [0.0, 2.64, 20.26], [0.0, 6.16, 22.3], [-2.85, 8.71, 22.3], [-1.73, 11.44, 22.3], [1.73, 3.81, 22.3], [0.0, 2.64, 24.33], [-1.15, 7.63, 24.5], [-4.56, 7.63, 24.5], [2.85, 5.18, 24.66], [-2.83, 8.95, 26.52], [-1.16, 11.41, 26.72], [1.16, 3.78, 26.68], [0.02, 6.39, 26.85], [-0.06, 2.08, 28.54], [2.78, 4.88, 29.04], [-1.74, 7.47, 28.72], [-3.91, 7.67, 29.07], [-0.3, 6.64, 31.03], [-1.08, 11.24, 31.14], [2.04, 5.29, 32.0], [-3.84, 9.91, 31.53], [-2.85, 5.47, 6.91], [-1.11, 7.57, 6.94], [-4.6, 7.57, 6.95], [0.0, 10.06, 7.19], [-0.0, 13.77, 9.15], [2.85, 8.67, 9.08], [-1.73, 3.79, 9.03], [1.73, 11.42, 9.03], [0.0, 10.25, 11.14], [4.56, 7.63, 11.29], [1.15, 7.63, 11.29], [-2.85, 5.18, 11.45], [2.85, 8.99, 13.33], [-1.15, 3.81, 13.49], [1.15, 11.44, 13.49], [0.0, 14.08, 13.66], [0.0, 9.98, 15.69], [-2.85, 4.9, 15.69], [-1.73, 7.63, 15.69], [-3.97, 7.63, 15.69], [0.0, 14.08, 17.73], [-1.15, 3.81, 17.9], [1.15, 11.44, 17.9], [2.85, 8.99, 18.06], [-2.85, 5.18, 19.94], [-1.15, 7.63, 20.1], [-4.56, 7.63, 20.1], [0.0, 10.26, 20.26], [0.0, 13.79, 22.3], [2.85, 8.71, 22.3], [-1.73, 3.81, 22.3], [1.73, 11.44, 22.3], [0.0, 10.26, 24.33], [4.56, 7.63, 24.5], [1.15, 7.63, 24.5], [-2.85, 5.18, 24.66], [2.81, 8.93, 26.52], [-1.14, 3.78, 26.61], [1.15, 11.4, 26.73], [0.03, 14.01, 26.88], [-0.05, 9.8, 28.82], [-2.74, 4.74, 28.9], [3.99, 7.44, 28.87], [1.75, 7.56, 28.89], [0.28, 13.77, 30.93], [-0.67, 3.67, 30.64], [1.12, 10.93, 31.1], [3.19, 8.93, 31.15], [-0.27, 0.98, 54.62], [-0.01, 3.93, 54.08], [-3.99, 9.86, 53.58], [0.29, 14.82, 52.59], [-0.6, 1.93, 52.33], [-3.52, 8.56, 51.51], [2.81, 9.02, 51.09], [-0.14, 0.53, 50.22], [-1.07, 2.82, 49.86], [-3.94, 9.6, 48.97], [2.27, 9.98, 48.66], [-0.66, 1.47, 47.76], [-4.32, 7.65, 47.39], [1.31, 2.96, 46.5], [4.66, 7.15, 46.18], [-1.06, 2.5, 45.26], [-4.84, 8.6, 44.95], [2.23, 9.63, 44.06], [4.26, 8.17, 43.68], [-4.37, 7.3, 42.79], [0.41, 1.95, 42.48], [4.68, 6.84, 41.55], [3.75, 9.12, 41.24], [-4.88, 8.25, 40.35], [0.01, 2.98, 39.97], [4.22, 7.83, 39.08], [3.29, 10.11, 38.77], [0.44, 1.64, 37.86], [-3.32, 7.74, 37.5], [3.71, 8.78, 36.65], [0.08, 14.98, 36.23], [0.02, 2.58, 35.28], [-3.74, 8.69, 35.06], [3.32, 9.77, 34.2], [5.14, 8.16, 33.74], [-0.75, 3.64, 32.98], [-3.12, 4.79, 54.62], [-2.87, 7.75, 54.08], [-1.14, 6.05, 53.58], [3.14, 11.01, 52.59], [-3.45, 5.75, 52.33], [-0.66, 4.74, 51.51], [-0.04, 12.84, 51.09], [-3.0, 4.34, 50.22], [-3.92, 6.63, 49.86], [-1.08, 5.79, 48.97], [-0.59, 13.79, 48.66], [-3.51, 5.29, 47.76], [-1.47, 3.83, 47.39], [-1.54, 6.77, 46.5], [1.81, 10.96, 46.18], [-3.91, 6.32, 45.26], [-1.98, 4.78, 44.95], [-0.63, 13.44, 44.06], [1.41, 11.99, 43.68], [-1.51, 3.49, 42.79], [-2.44, 5.77, 42.48], [1.82, 10.66, 41.55], [0.9, 12.93, 41.24], [-2.02, 4.43, 40.35], [-2.84, 6.79, 39.97], [1.37, 11.64, 39.08], [0.44, 13.92, 38.77], [-2.41, 5.46, 37.86], [-0.49, 3.9, 37.48], [0.82, 12.58, 36.66], [2.88, 11.18, 36.21], [-2.9, 6.29, 35.41], [-0.9, 4.88, 35.11], [0.53, 13.67, 34.15], [2.06, 11.84, 33.5], [-3.1, 7.16, 33.09], [1.15, 6.7, 54.62], [1.41, 9.65, 54.08], [3.14, 7.95, 53.58], [1.71, 5.29, 52.59], [0.83, 7.65, 52.33], [3.61, 6.65, 51.51], [-1.47, 7.12, 51.09], [1.28, 6.25, 50.22], [0.36, 8.54, 49.86], [3.19, 7.7, 48.97], [-2.01, 8.07, 48.66], [0.77, 7.19, 47.76], [2.81, 5.74, 47.39], [2.73, 8.68, 46.5], [0.38, 5.24, 46.18], [0.37, 8.22, 45.26], [2.29, 6.69, 44.95], [-2.05, 7.72, 44.06], [-0.02, 6.27, 43.68], [2.76, 5.39, 42.79], [1.84, 7.67, 42.48], [0.4, 4.94, 41.55], [-0.53, 7.21, 41.24], [2.25, 6.34, 40.35], [1.44, 8.7, 39.97], [-0.06, 5.92, 39.08], [-0.99, 8.2, 38.77], [1.87, 7.36, 37.85], [3.8, 5.84, 37.52], [-0.57, 6.85, 36.64], [1.49, 5.4, 36.25], [1.41, 8.27, 35.36], [3.38, 6.78, 35.09], [-0.89, 7.89, 34.13], [0.85, 6.23, 33.81], [0.85, 9.38, 33.06], [-1.7, 10.51, 54.62], [-1.44, 13.47, 54.08], [0.29, 11.77, 53.58], [-1.14, 9.1, 52.59], [-2.02, 11.47, 52.33], [0.76, 10.46, 51.51], [1.39, 3.3, 51.09], [-1.57, 10.06, 50.22], [3.21, 4.72, 49.86], [0.34, 11.51, 48.97], [0.84, 4.26, 48.66], [-2.08, 11.01, 47.76], [-0.05, 9.55, 47.39], [-0.12, 12.49, 46.5], [-2.47, 9.05, 46.18], [-2.48, 12.04, 45.26], [-0.56, 10.5, 44.95], [0.8, 3.91, 44.06], [-2.87, 10.08, 43.68], [-0.09, 9.21, 42.79], [-1.02, 11.49, 42.48], [-2.45, 8.75, 41.55], [2.32, 3.4, 41.24], [-0.6, 10.15, 40.35], [-1.42, 12.51, 39.97], [-2.91, 9.73, 39.08], [1.86, 4.39, 38.77], [-0.99, 11.17, 37.87], [0.95, 9.64, 37.51], [-3.44, 10.64, 36.67], [-1.37, 9.22, 36.25], [-1.49, 12.06, 35.45], [0.49, 10.6, 35.16], [1.99, 4.03, 34.16], [-1.81, 10.09, 33.74], [-1.56, 12.79, 33.03]], "largest_force_eV_per_A": 0.036}, "notes_on_the_results": {"warnings": ["The slab of CaP carries a field, by which its levels are put 0.22 eV higher at the interface than in its middle. The values are less sure for that.", "Alone, the slab of CaP has states deep in its gap, as a face that isn't fully reconstructed does. Its bare levels, the dipole and the work may therefore be far from a real surface's, and so may the line-up where the crystals hardly bond.", "Alone, the slab of RuAl₂ has states deep in its gap, as a face that isn't fully reconstructed does. Its bare levels, the dipole and the work may therefore be far from a real surface's, and so may the line-up where the crystals hardly bond.", "In r²SCAN's narrower gaps the two crystals' bands overlap, so charge that passes between them may make the offsets too small.", "The joined cell has rearranged, moving an atom of P in CaP by 1.9 Å, and another search could end elsewhere.", "The crystals have begun to react or mix, and the values include that. These atoms have lost at least half of their shortest bonds to their own crystal, and are bonded to the other: 2 P of CaP (from P to Al)."]}, "run_times": ["structure search with the learned potential PET-MAD and D3 (240 atoms): 873 s on 16 vCPUs (AMD EPYC).", "r²SCAN+rVV10 potentials and edges of a bulk crystal in our DFT code, 2 runs (6 to 12 atoms): 6 s each on 16 vCPUs (AMD EPYC).", "HSE06 band edges of a bulk crystal in our DFT code, 2 runs (6 to 12 atoms): 12 to 13 s each on 16 vCPUs (AMD EPYC, Intel Xeon).", "r²SCAN+rVV10 relaxation of a slab in our DFT code, 3 runs (96 to 240 atoms): 176 to 1,470 s each on 16 vCPUs (Intel Xeon).", "r²SCAN+rVV10 single point of a slab in our DFT code, 3 runs (96 to 240 atoms): 42 to 233 s each on 16 vCPUs (Intel Xeon)."]}